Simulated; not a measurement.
{"property": "local vibrational modes of a defect", "host": "wurtzite GaN", "formula": "GaN", "defect": "Mn on a site of Ga paired with Si on a site of Ga", "symbol": "Mn_Ga–Si_Ga", "charge": "+1", "space_group_of_the_host": "P6_3mc", "series": ["Local modes of Si on a site of Ga paired with another defect, in wurtzite GaN", "Local modes of Mn_Ga–Si_Ga in wurtzite GaN, by charge", "Local modes of Mn_Ga–Si_Ga(+1) across hosts"], "method": "Every value is calculated by DFT, and not measured, in the plane-wave PAW program VASP 6.6.1, and is in the meta-GGA r²SCAN unless it's under another method's name. The cell has 72 sites, on the lattice of r²SCAN in our DFT code, with one mean-value k-point, a cutoff of 500 eV and the PAW files Ga_d_GW, Mn_pv, N_GW_new and Si. Its charge has a uniform background, and its forces no correction for that. Each run began with a rough one in PBEsol, from neutral atoms, whose mismatch in charge can set off a BRMIX warning there. The form and spin that it starts from were the lowest at this charge in HSE06, in a search of many sites, shapes and spins in our DFT code, on an earlier build, in which this charge is stable for some Fermi levels. That leaves out states whose carrier spreads into the host's bands. Such a search misses a lower form in about 4% of cases. r²SCAN relaxed that start, and moved the light atom (Si#1) by ±0.02 Å along three axes. The other force constants began as the perfect supercell's in r²SCAN, with guessed springs for new bonds. Those that a local mode needs were then calculated, by further moves along it, until at least 95% of it lay along calculated moves. That analysis is by our own code. To compare methods, the screened hybrid HSE06 and the GGAs PBEsol and RPBE were each set to relax the defect in that cell, and to move it there along the highest of those modes, up to three (only the highest of a degenerate set), allowing for a small change in their shape. All keep that one lattice. Each method's own would change its values. There is no dispersion term, spin–orbit coupling, temperature or zero-point expansion of the lattice.", "lab_check": "For modes of heavier atoms, r²SCAN passed a check against 45 measured lines in semiconductors, with none in an oxide. It found no mode for one. Its harmonic values of the rest were 2.0% off on average and 9% at worst, and its changes between defects in one host were 8% off, with the right sign in 269 of the 270 that were over 3%. HSE06 was about 2% off, and PBEsol and RPBE 3 to 4% too low. Over both H and heavier atoms, 45 isotope shifts were 4.6% off. Most of the measured lines were read in abstracts, reviews and tables, and no mode in a gap of the host's bands was among them.", "known_error": "In 95 defects in oxides, nitrides and other crystals with wide gaps, a cell of about twice this size changed local modes by 0.5% on average and 2.6% at most, but for one that relaxed otherwise. A 2×2×2 k-mesh changed those of about 120 defects by 0.2% on average and 3% at most. Harder PAW files at 950 eV changed 115 defects' modes by 0.5% on average and 7% at most. Moving every atom changed three defects' by at most 0.2%. A mode near a band's edge can count as local in one cell and not in another, and one can be missed if it's weakly localised, above all in a gap, or if it lies mostly on a displaced neighbour. Under 1,000 cm⁻¹ HSE06's values, which come from its forces, are now and then rough. ", "definitions": "A local mode here lies outside the perfect crystal's phonon bands (over 1% above their top, or in a gap and 2.5% clear of them), and has at least 30% of its kinetic energy on the light atoms and their neighbours. The defect's other atoms may have modes of their own, which are given apart, and only where they were calculated and lie over 2% above the bands. The point group is that of the atoms within about 3 Å of the defect, to 0.05 Å. Modes that it makes degenerate are given as one, at their mean, since the cell's shape and its k-points can split them, and can lower the point group too. Wavenumbers are harmonic unless they're called anharmonic, and are for each element's commonest isotope. Whether a mode shows in infrared absorption or Raman scattering isn't calculated. A light atom's force constants and own wavenumbers are with every other atom held, along its three principal axes, and aren't lines of a spectrum. Its quartiles are those of the wavenumbers among which its kinetic energy along that axis is shared once all atoms move. Inside the host's bands these are rough, since they rest mostly on the perfect crystal's force constants, and are no sharp lines. A small v is a vacancy.", "structure_in_r²SCAN": {"shape": "One Mn lies on a 4-fold site of Ga, with 4 N at 1.95 to 2.08 Å. One Si lies on a 4-fold site of Ga, with 4 N at 1.75 to 1.79 Å. Those two atoms are 3.20 Å apart.", "point_group": "Cs", "atoms_Å": {"Si#1": "0.000 0.000 0.000", "N#2": "-0.024 -0.013 1.755", "N#3": "-1.444 0.851 -0.594", "N#4": "0.019 -1.677 -0.596", "N#5": "1.464 0.850 -0.571", "Mn#6": "1.627 0.938 2.585", "Ga#7": "1.592 0.921 -2.582"}, "largest_force_left_eV/Å": 0.004}, "electrons_in_r²SCAN": {"net_spin_μB": 4, "moments_in_the_atoms'_spheres_μB": {"Mn#6": 3.64}, "least_gap_within_one_spin_at_the_k_point_eV": 0.63, "energies_of_other_net_spins_above_it_unrelaxed_eV": {"2 μB": 1.15, "6 μB": 1.89}}, "top_of_the_host's_phonon_bands_in_r²SCAN": "742 cm⁻¹, from the force constants of a perfect cell of 156 sites. Those lack the long-range field of the longest longitudinal optical waves, which may lie higher, or in a gap. Without that field a gap among the optical bands can also close, and a mode in it then isn't listed.", "local_modes": [{"r²SCAN_wavenumber_cm⁻¹": 804, "degeneracy": 1, "lies": "8% above the host's phonon bands", "motion": "It mainly stretches N#2–Si#1.", "shares_of_its_kinetic_energy": {"N#2": 0.69, "Si#1": 0.21}, "moves_for_a_longest_of_1": {"Si#1": "0.01 0.00 -0.40", "N#2": "-0.06 -0.04 1.00", "N#3": "-0.06 0.03 0.01", "N#4": "0.00 -0.07 0.00", "N#5": "0.06 0.03 0.00"}, "changes_of_bonds_with_those_moves": {"Si#1–N#2": 1.39}, "direction_of_Si#1's_move": "1° from the c axis", "isotopes_in_r²SCAN": [{"change": "³⁰Si in place of ²⁸Si at Si#1", "wavenumber_cm⁻¹": 799, "shift_cm⁻¹": -5.3}, {"change": "¹⁵N in place of ¹⁴N at N#2", "wavenumber_cm⁻¹": 787, "shift_cm⁻¹": -17.9}], "by_method_cm⁻¹": {"r²SCAN": 804, "HSE06": 809, "PBEsol": 780, "RPBE": 800}, "methods'_range_as_%_of_their_mean": 3.5}, {"r²SCAN_wavenumber_cm⁻¹": 781, "degeneracy": 1, "lies": "5% above the host's phonon bands, but so near them that the longest longitudinal optical waves, which the cell lacks, may reach it", "shares_of_its_kinetic_energy": {"N#3": 0.32, "Si#1": 0.25, "N#4": 0.22}, "moves_for_a_longest_of_1": {"Si#1": "0.35 -0.52 0.02", "N#2": "-0.04 0.09 0.00", "N#3": "-0.78 0.51 -0.35", "N#4": "-0.06 0.77 0.28", "N#5": "-0.05 0.06 0.00"}, "changes_of_bonds_with_those_moves": {"Si#1–N#3": 1.54, "Si#1–N#4": -1.31}, "direction_of_Si#1's_move": "88° from the c axis", "isotopes_in_r²SCAN": [{"change": "³⁰Si in place of ²⁸Si at Si#1", "wavenumber_cm⁻¹": 775, "shift_cm⁻¹": -6.4}], "by_method_cm⁻¹": {"r²SCAN": 781, "HSE06": 788, "PBEsol": 762, "RPBE": 779}, "methods'_range_as_%_of_their_mean": 3.3}, {"r²SCAN_wavenumber_cm⁻¹": 774, "degeneracy": 1, "lies": "4% above the host's phonon bands, but so near them that the longest longitudinal optical waves, which the cell lacks, may reach it", "shares_of_its_kinetic_energy": {"N#4": 0.36, "N#3": 0.27, "Si#1": 0.17}, "moves_for_a_longest_of_1": {"Si#1": "0.36 0.26 0.20", "N#2": "-0.01 -0.02 0.10", "N#3": "-0.72 0.35 -0.34", "N#4": "-0.04 -0.92 -0.39", "N#5": "-0.17 -0.11 0.05"}, "changes_of_bonds_with_those_moves": {"Si#1–N#2": -0.1, "Si#1–N#3": 1.1, "Si#1–N#4": 1.31, "Si#1–N#5": -0.56}, "isotopes_in_r²SCAN": [{"change": "³⁰Si in place of ²⁸Si at Si#1", "wavenumber_cm⁻¹": 770, "shift_cm⁻¹": -3.9}], "by_method_cm⁻¹": {"r²SCAN": 774, "HSE06": 779, "PBEsol": 753, "RPBE": 769}, "methods'_range_as_%_of_their_mean": 3.4}, {"r²SCAN_wavenumber_cm⁻¹": 766, "degeneracy": 1, "lies": "3% above the host's phonon bands, but so near them that the longest longitudinal optical waves, which the cell lacks, may reach it", "motion": "It mainly stretches N#5–Si#1.", "shares_of_its_kinetic_energy": {"N#5": 0.58, "Si#1": 0.14, "N#3": 0.05, "N#4": 0.05}, "moves_for_a_longest_of_1": {"Si#1": "-0.25 -0.15 0.18", "N#2": "0.06 0.04 0.08", "N#3": "-0.19 0.17 -0.13", "N#4": "0.05 -0.25 -0.12", "N#5": "0.82 0.47 -0.33"}, "changes_of_bonds_with_those_moves": {"Si#1–N#2": -0.1, "Si#1–N#3": 0.21, "Si#1–N#4": 0.2, "Si#1–N#5": 1.34}, "isotopes_in_r²SCAN": [{"change": "³⁰Si in place of ²⁸Si at Si#1", "wavenumber_cm⁻¹": 762, "shift_cm⁻¹": -4.0}, {"change": "¹⁵N in place of ¹⁴N at N#5", "wavenumber_cm⁻¹": 751, "shift_cm⁻¹": -14.2}]}, {"r²SCAN_wavenumber_cm⁻¹": 471, "degeneracy": 1, "lies": "in the gap between the host's phonon bands, from 342 to 538 cm⁻¹", "motion": "It's mostly a motion of other atoms, with under a tenth of its kinetic energy on Si#1.", "shares_of_its_kinetic_energy": {"N#2": 0.53, "N#5": 0.09, "N#3": 0.08, "N#4": 0.06, "Si#1": 0.05, "Mn#6": 0.03}, "moves_for_a_longest_of_1": {"Si#1": "-0.19 -0.09 0.05", "N#2": "0.86 0.49 0.12", "N#3": "-0.27 -0.17 0.21", "N#4": "-0.26 -0.13 0.19", "N#5": "-0.26 -0.16 -0.28", "Mn#6": "-0.06 -0.05 -0.08"}, "isotopes_in_r²SCAN": [{"change": "³⁰Si in place of ²⁸Si at Si#1", "wavenumber_cm⁻¹": 470, "shift_cm⁻¹": -0.8}, {"change": "¹⁵N in place of ¹⁴N at N#2", "wavenumber_cm⁻¹": 463, "shift_cm⁻¹": -8.5}]}, {"r²SCAN_wavenumber_cm⁻¹": 396, "degeneracy": 1, "lies": "in the gap between the host's phonon bands, from 342 to 538 cm⁻¹", "shares_of_its_kinetic_energy": {"Si#1": 0.41, "N#3": 0.11, "N#4": 0.09, "N#5": 0.05, "N#2": 0.04}, "moves_for_a_longest_of_1": {"Si#1": "0.52 -0.85 0.10", "N#2": "0.22 -0.36 0.08", "N#3": "0.47 -0.54 0.12", "N#4": "0.24 -0.64 -0.02", "N#5": "0.25 -0.44 0.05"}, "changes_of_bonds_with_those_moves": {"Si#1–N#3": 0.18, "Si#1–N#4": -0.17}, "direction_of_Si#1's_move": "84° from the c axis", "isotopes_in_r²SCAN": [{"change": "³⁰Si in place of ²⁸Si at Si#1", "wavenumber_cm⁻¹": 391, "shift_cm⁻¹": -5.6}]}, {"r²SCAN_wavenumber_cm⁻¹": 393, "degeneracy": 1, "lies": "in the gap between the host's phonon bands, from 342 to 538 cm⁻¹", "shares_of_its_kinetic_energy": {"Si#1": 0.4, "N#2": 0.11, "Mn#6": 0.07, "N#4": 0.07, "N#3": 0.06, "N#5": 0.05}, "moves_for_a_longest_of_1": {"Si#1": "-0.40 -0.35 -0.85", "N#2": "-0.19 -0.16 -0.69", "N#3": "-0.32 -0.08 -0.42", "N#4": "-0.19 -0.36 -0.44", "N#5": "-0.23 -0.20 -0.39", "Mn#6": "0.21 0.11 0.19", "Ga#7": "-0.04 -0.02 0.07"}, "changes_of_bonds_with_those_moves": {"Si#1–N#2": 0.15, "Si#1–N#4": -0.12}, "direction_of_Si#1's_move": "32° from the c axis", "isotopes_in_r²SCAN": [{"change": "³⁰Si in place of ²⁸Si at Si#1", "wavenumber_cm⁻¹": 387, "shift_cm⁻¹": -5.4}]}, {"r²SCAN_wavenumber_cm⁻¹": 387, "degeneracy": 1, "lies": "in the gap between the host's phonon bands, from 342 to 538 cm⁻¹", "shares_of_its_kinetic_energy": {"Si#1": 0.36, "N#2": 0.13, "N#5": 0.11, "Ga#7": 0.06, "N#4": 0.03, "N#3": 0.03}, "moves_for_a_longest_of_1": {"Si#1": "-0.75 -0.39 0.54", "N#2": "-0.66 -0.35 0.40", "N#3": "-0.35 -0.11 0.16", "N#4": "-0.31 -0.20 0.19", "N#5": "-0.57 -0.32 0.41", "Mn#6": "-0.03 -0.02 0.11", "Ga#7": "0.10 0.05 -0.24"}, "changes_of_bonds_with_those_moves": {"Si#1–N#2": -0.14, "Si#1–N#5": 0.22}, "direction_of_Si#1's_move": "57° from the c axis", "isotopes_in_r²SCAN": [{"change": "³⁰Si in place of ²⁸Si at Si#1", "wavenumber_cm⁻¹": 382, "shift_cm⁻¹": -4.8}]}], "light_atoms_in_r²SCAN": [{"atom": "Si#1", "neighbours_Å": {"N#2": 1.755, "N#3": 1.778, "N#4": 1.78, "N#5": 1.787}, "principal_axes": [{"axis": "0.06 -0.03 1.00", "force_constant_eV/Å²": 31.0, "own_wavenumber_cm⁻¹": 549, "quartiles_cm⁻¹": [390, 390, 770]}, {"axis": "-0.55 0.83 0.06", "force_constant_eV/Å²": 30.2, "own_wavenumber_cm⁻¹": 542, "quartiles_cm⁻¹": [400, 400, 780]}, {"axis": "0.83 0.56 -0.04", "force_constant_eV/Å²": 29.0, "own_wavenumber_cm⁻¹": 531, "quartiles_cm⁻¹": [390, 390, 690]}]}], "bonds_by_method_Å": {"mean from Si#1 to N#2, N#3, N#4 and N#5": {"r²SCAN": 1.775, "HSE06": 1.776, "PBEsol": 1.784, "RPBE": 1.776}}, "host_crystal": {"primitive_cell_Å": ["3.1839 0.0000 0.0000", "-1.5920 2.7574 0.0000", "0.0000 0.0000 5.1846"], "supercell_matrices": {"72 sites": [[-2, 1, 1], [2, -1, 1], [3, 3, 1]]}}, "run_times": ["r²SCAN relaxation, force constants and local modes, in VASP, in the small cell (72 atoms): 7,286 s on 16 vCPUs (AMD EPYC).", "HSE06 relaxation and displacements, in VASP, in the small cell (72 atoms): 14,060 s on 32 vCPUs (AMD EPYC).", "PBEsol relaxation and displacements, in VASP, in the small cell (72 atoms): 1,871 s on 16 vCPUs (AMD EPYC).", "RPBE relaxation and displacements, in VASP, in the small cell (72 atoms): 1,384 s on 16 vCPUs (AMD EPYC).", "r²SCAN single point at another spin, in VASP, in the small cell, 2 runs (72 atoms): 187 to 325 s each on 16 vCPUs (AMD EPYC)."]}